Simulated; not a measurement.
{"series": "W clusters on bare MgO(100)", "what_changes": "the number of atoms", "about": "These values are gathered from the members' own records, and the series may have further members that aren't given here. A pair of members is compared in the methods that have both. The methods disagree on it if two put it in opposite orders, each by more than any stated margin, and it's otherwise too close to tell if one is within that margin. Signs are counted likewise. A percentage is null where the mean size is within the margin. Agreement between methods doesn't show that they're right.", "quantities": [{"quantity": "binding of the last atom, against a lone adatom, in eV", "methods_and_checks": ["Slab DFT in our DFT code, on the lowest flat and heaped clusters that a search with learned potentials and DFT found. Each semilocal method relaxed those, and any hybrid's or VASP's values are single points. A positive binding is a gain. One that breaks or much stretches a bond of the slab counts as reacted, and is used only where no other was found, or where most clusters react. A cluster is heaped if an atom sits on top of others, or stands over 1.2 Å above one and clearly further from the slab, so an upright one counts. Any other is called flat, and can be tilted, puckered or even three-dimensional. Either may be a saddle. This method missed our own marks against measurements. In r²SCAN+rVV10, dimers' binding on metals had a median error of 47% (0.09 eV; always guessing the measured median gives 34%), too strong in 6 of 14, with the right sign in 10 of 11 changes over 0.1 eV. Lone atoms' binding, nearly all on metals, had a median error of 26% (0.53 eV; always guessing the measured median gives 15%), too strong in 21 of 26, with the right sign in 48 of 62 changes over 0.1 eV. Whether the flat cluster of six is the lower gave the observed wetting in 50 of 59 pairs, and wrongly said 'wets' in 9 and 'does not wet' in 0, while guessing that metals alone are wetted gets 50. No nitride, silica or passivated face was among these. The search can miss a form's lowest cluster, and the slab, its mesh or a sheet's cell can be too small. A search of twice the effort from another seed, on 25 random pairs whose surface mostly stays intact, ended over 0.1 eV lower for 8 of 129 structures and as much higher for 1 (by at most 1.2 eV, or 11% of that one's binding against free atoms). It found 6 forms that the first hadn't, and missed 3. With a denser mesh (and a metal one layer thicker) or a wider sheet, the binding per atom of 12 clusters of four against free atoms moved by at most 0.09 eV (2%). Heaped less flat moved by at most 0.11 eV (10% of its mean size), but for one case whose new search missed the lowest heap, by 2.0 eV."], "members": [{"member": "2 atoms", "r²SCAN+rVV10": 3.64, "PBEsol": 4.65, "rev-vdW-DF2": 4.23, "HSE06+D3(BJ)": 3.0}, {"member": "3 atoms", "note": "Its flat form's atoms differ in height by 0.8 Å, so that form isn't a level layer. Its own record lists doubts.", "r²SCAN+rVV10": 3.68, "PBEsol": 4.44, "rev-vdW-DF2": 4.16}, {"member": "4 atoms", "note": "Its flat form's atoms differ in height by 0.9 Å, so that form isn't a level layer. Its own record lists doubts.", "r²SCAN+rVV10": 4.56, "PBEsol": 5.23, "rev-vdW-DF2": 4.78}, {"member": "5 atoms", "note": "Its flat form's atoms differ in height by 1.1 Å, so that form isn't a level layer. Its own record lists doubts.", "r²SCAN+rVV10": 4.82, "PBEsol": 5.51, "rev-vdW-DF2": 5.22}, {"member": "6 atoms", "note": "Its flat form's atoms differ in height by 1.1 Å, so that form isn't a level layer. Its own record lists doubts.", "r²SCAN+rVV10": 4.5, "PBEsol": 5.4, "rev-vdW-DF2": 4.99}], "agreement": {"margin": 0.05, "all methods": {"on_each_member's_sign": {"agree": 5, "disagree": 0}, "on_each_pair's_order": {"agree": 8, "disagree": 1, "too_close_to_tell": 1}}, "PBEsol against r²SCAN+rVV10": {"on_each_member's_sign": {"agree": 5, "disagree": 0}, "on_each_pair's_order": {"agree": 8, "disagree": 1, "too_close_to_tell": 1}, "mean_difference": 0.806, "mean_absolute_difference_as_percent_of_the_mean_size": 19.0, "mean_absolute_difference_in_changes_between_members_as_percent_of_their_mean_size": 27.5}, "rev-vdW-DF2 against r²SCAN+rVV10": {"on_each_member's_sign": {"agree": 5, "disagree": 0}, "on_each_pair's_order": {"agree": 8, "disagree": 1, "too_close_to_tell": 1}, "mean_difference": 0.436, "mean_absolute_difference_as_percent_of_the_mean_size": 10.3, "mean_absolute_difference_in_changes_between_members_as_percent_of_their_mean_size": 25.6}}}, {"quantity": "energy per atom over the bulk metal, in eV", "methods_and_checks": ["Slab DFT in our DFT code, on the lowest flat and heaped clusters that a search with learned potentials and DFT found. Each semilocal method relaxed those, and any hybrid's or VASP's values are single points. A positive binding is a gain. One that breaks or much stretches a bond of the slab counts as reacted, and is used only where no other was found, or where most clusters react. A cluster is heaped if an atom sits on top of others, or stands over 1.2 Å above one and clearly further from the slab, so an upright one counts. Any other is called flat, and can be tilted, puckered or even three-dimensional. Either may be a saddle. This method missed our own marks against measurements. In r²SCAN+rVV10, dimers' binding on metals had a median error of 47% (0.09 eV; always guessing the measured median gives 34%), too strong in 6 of 14, with the right sign in 10 of 11 changes over 0.1 eV. Lone atoms' binding, nearly all on metals, had a median error of 26% (0.53 eV; always guessing the measured median gives 15%), too strong in 21 of 26, with the right sign in 48 of 62 changes over 0.1 eV. Whether the flat cluster of six is the lower gave the observed wetting in 50 of 59 pairs, and wrongly said 'wets' in 9 and 'does not wet' in 0, while guessing that metals alone are wetted gets 50. No nitride, silica or passivated face was among these. The search can miss a form's lowest cluster, and the slab, its mesh or a sheet's cell can be too small. A search of twice the effort from another seed, on 25 random pairs whose surface mostly stays intact, ended over 0.1 eV lower for 8 of 129 structures and as much higher for 1 (by at most 1.2 eV, or 11% of that one's binding against free atoms). It found 6 forms that the first hadn't, and missed 3. With a denser mesh (and a metal one layer thicker) or a wider sheet, the binding per atom of 12 clusters of four against free atoms moved by at most 0.09 eV (2%). Heaped less flat moved by at most 0.11 eV (10% of its mean size), but for one case whose new search missed the lowest heap, by 2.0 eV."], "members": [{"member": "2 atoms", "r²SCAN+rVV10": 5.16, "PBEsol": 5.17, "rev-vdW-DF2": 4.95}, {"member": "3 atoms", "note": "Its flat form's atoms differ in height by 0.8 Å, so that form isn't a level layer. Its own record lists doubts.", "r²SCAN+rVV10": 4.54, "PBEsol": 4.47, "rev-vdW-DF2": 4.26}, {"member": "4 atoms", "note": "Its flat form's atoms differ in height by 0.9 Å, so that form isn't a level layer. Its own record lists doubts.", "r²SCAN+rVV10": 4.0, "PBEsol": 3.91, "rev-vdW-DF2": 3.77}, {"member": "5 atoms", "note": "Its flat form's atoms differ in height by 1.1 Å, so that form isn't a level layer. Its own record lists doubts.", "r²SCAN+rVV10": 3.64, "PBEsol": 3.53, "rev-vdW-DF2": 3.38}, {"member": "6 atoms", "note": "Its flat form's atoms differ in height by 1.1 Å, so that form isn't a level layer. Its own record lists doubts.", "r²SCAN+rVV10": 3.44, "PBEsol": 3.29, "rev-vdW-DF2": 3.16}], "agreement": {"margin": 0.04, "all methods": {"on_each_member's_sign": {"agree": 5, "disagree": 0}, "on_each_pair's_order": {"agree": 10, "disagree": 0}}, "PBEsol against r²SCAN+rVV10": {"on_each_member's_sign": {"agree": 5, "disagree": 0}, "on_each_pair's_order": {"agree": 10, "disagree": 0}, "mean_difference": -0.082, "mean_absolute_difference_as_percent_of_the_mean_size": 2.1, "mean_absolute_difference_in_changes_between_members_as_percent_of_their_mean_size": 8.3}, "rev-vdW-DF2 against r²SCAN+rVV10": {"on_each_member's_sign": {"agree": 5, "disagree": 0}, "on_each_pair's_order": {"agree": 10, "disagree": 0}, "mean_difference": -0.252, "mean_absolute_difference_as_percent_of_the_mean_size": 6.1, "mean_absolute_difference_in_changes_between_members_as_percent_of_their_mean_size": 4.4}}}, {"quantity": "heaped less flat, for the whole cluster (positive if flat is lower), in eV", "methods_and_checks": ["Slab DFT in our DFT code, on the lowest flat and heaped clusters that a search with learned potentials and DFT found. Each semilocal method relaxed those, and any hybrid's or VASP's values are single points. A positive binding is a gain. One that breaks or much stretches a bond of the slab counts as reacted, and is used only where no other was found, or where most clusters react. A cluster is heaped if an atom sits on top of others, or stands over 1.2 Å above one and clearly further from the slab, so an upright one counts. Any other is called flat, and can be tilted, puckered or even three-dimensional. Either may be a saddle. This method missed our own marks against measurements. In r²SCAN+rVV10, dimers' binding on metals had a median error of 47% (0.09 eV; always guessing the measured median gives 34%), too strong in 6 of 14, with the right sign in 10 of 11 changes over 0.1 eV. Lone atoms' binding, nearly all on metals, had a median error of 26% (0.53 eV; always guessing the measured median gives 15%), too strong in 21 of 26, with the right sign in 48 of 62 changes over 0.1 eV. Whether the flat cluster of six is the lower gave the observed wetting in 50 of 59 pairs, and wrongly said 'wets' in 9 and 'does not wet' in 0, while guessing that metals alone are wetted gets 50. No nitride, silica or passivated face was among these. The search can miss a form's lowest cluster, and the slab, its mesh or a sheet's cell can be too small. A search of twice the effort from another seed, on 25 random pairs whose surface mostly stays intact, ended over 0.1 eV lower for 8 of 129 structures and as much higher for 1 (by at most 1.2 eV, or 11% of that one's binding against free atoms). It found 6 forms that the first hadn't, and missed 3. With a denser mesh (and a metal one layer thicker) or a wider sheet, the binding per atom of 12 clusters of four against free atoms moved by at most 0.09 eV (2%). Heaped less flat moved by at most 0.11 eV (10% of its mean size), but for one case whose new search missed the lowest heap, by 2.0 eV."], "members": [{"member": "4 atoms", "note": "Its flat form's atoms differ in height by 0.9 Å, so that form isn't a level layer. Its own record lists doubts.", "r²SCAN+rVV10": 0.38, "PBEsol": 0.32, "rev-vdW-DF2": 0.21, "HSE06+D3(BJ)": 0.7}, {"member": "5 atoms", "note": "Its flat form's atoms differ in height by 1.1 Å, so that form isn't a level layer. Its own record lists doubts.", "r²SCAN+rVV10": -2.19, "PBEsol": -2.3, "rev-vdW-DF2": -2.32}, {"member": "6 atoms", "note": "Its flat form's atoms differ in height by 1.1 Å, so that form isn't a level layer. Its own record lists doubts.", "r²SCAN+rVV10": -2.18, "PBEsol": -2.39, "rev-vdW-DF2": -2.38, "HSE06+D3(BJ)": -1.76}], "agreement": {"margin": 0.05, "all methods": {"on_each_member's_sign": {"agree": 3, "disagree": 0}, "on_each_pair's_order": {"agree": 2, "disagree": 0, "too_close_to_tell": 1}}, "PBEsol against r²SCAN+rVV10": {"on_each_member's_sign": {"agree": 3, "disagree": 0}, "on_each_pair's_order": {"agree": 2, "disagree": 0, "too_close_to_tell": 1}, "mean_difference": -0.127, "mean_absolute_difference_as_percent_of_the_mean_size": 8.0, "mean_absolute_difference_in_changes_between_members_as_percent_of_their_mean_size": 5.8}, "rev-vdW-DF2 against r²SCAN+rVV10": {"on_each_member's_sign": {"agree": 3, "disagree": 0}, "on_each_pair's_order": {"agree": 2, "disagree": 0, "too_close_to_tell": 1}, "mean_difference": -0.167, "mean_absolute_difference_as_percent_of_the_mean_size": 10.5, "mean_absolute_difference_in_changes_between_members_as_percent_of_their_mean_size": 2.7}, "HSE06+D3(BJ) against r²SCAN+rVV10": {"on_each_member's_sign": {"agree": 2, "disagree": 0}, "on_each_pair's_order": {"agree": 1, "disagree": 0}, "mean_difference": 0.37, "mean_absolute_difference_as_percent_of_the_mean_size": 28.9, "mean_absolute_difference_in_changes_between_members_as_percent_of_their_mean_size": 3.9}}}]}